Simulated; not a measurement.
{"formula": "CuGaTiSe3", "space_group": "Cmcm", "property": "plasma frequency and Fermi velocity", "method": {"name": "r²SCAN", "program": "The DFT code and BoltzTraP2 26.3.1", "known_error": "In our tests on 28 metals, its plasma frequencies missed the measured ones by 13% in the median and were mostly too high, most of all in the magnets Fe and FeSn, at 1.7 and 2.6 times the measured."}, "notes": ["BoltzTraP2 interpolated the bands from 7761 irreducible k-points. The sums over the Fermi surface are at 300 K, without spin–orbit coupling. The plasma frequency is Drude's, unscreened. All electrons are taken to have one mean free path λ, which isn't calculated. Correlations that make electrons heavier are left out.", "The remaining notes are on the crystal's structure and ground state.", "r²SCAN puts Cu's and Ag's filled d levels too high, so such a compound's gap is typically 0.6 to 1.1 eV too narrow, and can close."], "caution": "Some of these results are doubtful; see the notes after them.", "structure": {"cell": {"a": 3.686, "b": 13.524, "c": 9.799}, "sites": [["Ga", "4c", 0, 0.242, 0.25], ["Cu", "4c", 0, 0.5349, 0.25], ["Ti", "4a", 0, 0, 0], ["Se", "4c", 0, 0.923, 0.25], ["Se", "8f", 0, 0.3685, 0.5495]], "relaxed_in": "r²SCAN", "starting_structure": "a guess, made by putting other elements into a known structure and scaling its cell"}, "values": {"plasma_frequency_eV": 0.66, "rms_fermi_velocity_1e5_m_per_s": 2.24, "resistivity_times_mean_free_path_1e-16_ohm_m2": 292, "lowest_plasma_frequency_eV": 0.2, "highest_plasma_frequency_eV": 1.01, "resistivity_times_mean_free_path_along_best_axis_1e-16_ohm_m2": 131, "resistivity_times_mean_free_path_along_worst_axis_1e-16_ohm_m2": null}, "ground_state": {"method": "r²SCAN", "program": "dft", "energy_above_hull_meV_per_atom": 168, "magnetic_order": "none"}, "notes_on_the_results": {"notes": ["The plasma frequency is 1.01 eV along a, 0.49 along c and 0.20 along b, with a root mean square of 0.66. On their own k-mesh, these sums have 0.067 states per eV and atom at the Fermi level.", "The resistivity times λ is 131 × 10⁻¹⁶ Ω m² along a, 465 along c and 2200 along b, with a harmonic mean of 292. A product of over 999 isn't given as a value, since it is only rough, and the k-mesh's noise can make it far too low.", "In this method it has few carriers, whose number rests on a slight overlap of the bands, so these figures are only rough."]}, "run_times": {"this_property": ["r²SCAN single point with band energies, 19 runs (12 atoms, 180 k-points): from 14 s (bands at 71 k-points) to 63 s (bands at 1,109 k-points) on 16 vCPUs (AMD EPYC), summing to 11 min.", "BoltzTraP2, band interpolation and Boltzmann transport, 5 runs (12 atoms, 7 bands): from 2 s (71 irreducible k-points) to 42 s (2,760 irreducible k-points) on 4 vCPUs (Intel Xeon), summing to 56 s.", "BoltzTraP2, band interpolation and Boltzmann transport (12 atoms, 7 bands, 7,761 irreducible k-points): 3.7 min on 32 vCPUs (AMD EPYC).", "Together these used 5.0 vCPU-hours."]}}